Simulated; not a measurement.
{"reaction": "Al(CH3)2Cl + CH3 → Al(CH2)(CH3)Cl + CH4", "what": "Abstraction in the gas: CH3 takes H from C.", "about": "One reaction of two uncharged molecules in the gas. The first is a precursor for atomic layer or chemical vapour deposition, a fragment of one or the product of its earlier exchanges, and the other a co-reactant, etchant, by-product or radical that it may meet. Such reactions run where doses overlap, and are only analogues of those on a surface. The reaction was listed by rule, so the same pair may react faster in another way, and its molecules may never have been made. Each is taken as a monomer, though some, such as BH3 and many of Al's, dimerise. Formulas show which atoms are joined, and no multiple bonds.", "method": {"program": "PySCF 2.15.1, in Gaussian basis sets with density fitting. Elements beyond Kr have scalar-relativistic core potentials, and lighter ones no relativity.", "search": "The learned potential OrbMol-v2 searched each molecule's shapes, conformers and spins. It sought the path from random guesses with the bonds half made, and by drawing the free molecules together, and followed each saddle down on both sides. Isomers of one complex are taken to interconvert freely.", "structures": "The lowest few forms of each molecule and the lowest path's saddles were relaxed in ωB97X-D3(BJ), in def2-TZVP with def2-SVP on C and H. So were that path's intermediates, and the reactants' complex and the deepest one where the potential binds them by over 34 kJ/mol, in one whole spin. That functional also gave the harmonic vibrations (by finite differences), the dipoles, the Mayer bond orders and the Hirshfeld charges, whose free atoms are spherical, spin-restricted Hartree–Fock ones.", "energies": "Single points on those structures in def2-TZVPD, with no counterpoise correction. ωB97M-V is the main method, and each molecule has the spin that is lowest in it. Open shells are unrestricted, and so is a singlet saddle, pair's complex or molecule with a partly filled d shell, where ωB97X-D3(BJ) finds that lower. Those states were tested for stability only in that functional, from which the others start. The d⁰ molecules of Cr, Ru and Os were tested too, unless a doubt says otherwise, but are taken as open shells only where all four functionals prefer that by 8 kJ/mol or more, since exact exchange favours it. Other singlet molecules are restricted and untested. r²SCAN has no exact exchange, and usually puts barriers too low. Spin–orbit coupling is left out, but for the levels of free O, OH and halogen atoms, which are from separate first-order PBE0 runs in our DFT code.", "CCSD(T)": "On restricted Hartree–Fock orbitals with a frozen core, in def2-TZVPP, plus MP2's change on going to def2-QZVPP. It isn't extrapolated to a complete basis. Transition metals' outer s and p shells, and the d shells of Ga to Br and In to I, are correlated in these valence bases with no counterpoise correction, which overbinds their saddles and complexes (by up to 26 kJ/mol, or 39%, in a few tests in MP2).", "thermal_terms": "Ideal gases at 1 bar, of rigid rotors with unscaled harmonic vibrations, each in one conformer. The entropy of modes under about 100 cm⁻¹ is damped by Grimme's formula. All the methods share these terms.", "rates": "Transition-state theory from the free reactants over each saddle, with Eckart's tunnelling. That is in series with their meeting, as hard spheres 5 Å across, and with the products' parting, by detailed balance with such a meeting (or for a single product, with its falling apart at kT/h). They're forward rates, in the limit of high pressure, with any complex in a steady state. An error of 10 kJ/mol changes one eightfold at 300 °C. The shared entropies' error can be tenfold too, and isn't in the spread."}, "known_errors": ["Against measurements on small molecules, ωB97M-V missed three of our five marks. Its reaction enthalpies are off by 7 kJ/mol on average (8%) in 27 cases with no transition metal, which passed, and by 20 (24%) in 14 with one, which missed. Its 16 rates of abstraction are off threefold on average, which passed. Its 12 other rates are off twentyfold, and their changes between like cases by 106%, which missed. The worst are its only two of transition metals: Ti(NMe2)4 with NH3 is ten million times too slow, for no known reason, and Fe(CO)4 with H2, which changes spin, 20,000 times too fast. Its 20 activation energies are off by 7 kJ/mol (42%), which missed. In that order CCSD(T), which lacks that Ti case, is off by 6%, 16%, elevenfold, eightfold and 21%. Four more cases have no calculated rate. Nearly all the rates are of silanes and germanes, and none is of Mo, W, Ru, Rh or Ir, nor of an exchange between centres, a silylation, an addition to an oxo or a transfer of O.", "In 47 random cases with a rate, most of them small, a separate search from other random starts gave one over ten times higher in 1 (2%), by 300,000 times, and over ten times lower in 2.", "DFT refines only the potential's lowest saddle for a stage, unless that fails. "], "molecules": {"Al(CH3)2Cl": {"spin": "singlet", "reacting_bonds": ["C–H 1.10 Å, order 0.93"], "charges_e": ["Al +0.58", "C -0.31"], "dipole_D": 2.18, "symmetry_number": 2}, "CH3": {"spin": "doublet", "dipole_D": 0.0, "symmetry_number": 6}, "Al(CH2)(CH3)Cl": {"spin": "doublet", "charges_e": ["Al +0.55"], "dipole_D": 2.24, "symmetry_number": 1}, "CH4": {"spin": "singlet", "reacting_bonds": ["C–H 1.10 Å, order 1.00"], "dipole_D": 0.0, "symmetry_number": 12}}, "reaction_enthalpy_at_298_K_kJ_mol": {"ωB97M-V": -24.9, "PW6B95-D3(BJ)": -26.9, "PBE0-D3(BJ)": -24.0, "r²SCAN-D4": -23.0, "CCSD(T)": -25.3, "range": "3.9 kJ/mol, 16% of their mean size", "signs": "agree"}, "of_which_zero_point_kJ_mol": 7.2, "reaction_entropy_at_298_K_J_mol_K": -9.8, "ωB97M-V_reaction_free_energy_at_1_bar_kJ_mol": {"100 °C": -21.5, "200 °C": -20.9, "300 °C": -20.2, "400 °C": -19.5}, "paths": [{"whole_spin": "doublet", "tries": 312, "path": "The lowest found. A lower one may exist.", "stages": [{"saddle_between": "the reactants' complex and the products' complex, by descents in DFT", "imaginary_mode_cm-1": "1705i", "enthalpy_over_the_free_reactants_at_298_K_kJ_mol": {"ωB97M-V": 46.8, "PW6B95-D3(BJ)": 35.8, "PBE0-D3(BJ)": 30.9, "r²SCAN-D4": 30.9, "CCSD(T)": 47.7, "range": "16.8 kJ/mol, 44% of their mean size", "signs": "agree"}, "of_which_zero_point_kJ_mol": -1.0, "entropy_at_298_K_J_mol_K": -128.7, "parting": ["C–H 1.30 Å, order 0.55"], "forming": ["C–H 1.41 Å, order 0.48"], "charge_on_the_first_reactants_atoms_e": -0.01, "spin_on_them": 0.47, "structure_Å": "Al 0.00 0.00 0.00; C 1.90 0.29 -0.07; H 2.39 0.59 0.86; H 2.31 0.84 -0.93; H 2.39 -0.91 -0.24; C -1.27 0.21 -1.45; H -1.76 -0.75 -1.68; H -0.80 0.58 -2.38; H -2.07 0.91 -1.17; Cl -0.75 -0.76 1.82; C 3.02 -2.15 -0.38; H 2.73 -2.49 -1.39; H 2.59 -2.75 0.43; H 4.09 -1.95 -0.27"}], "lowest_complexes_found": [{"what": "the reactants' complex", "enthalpy_over_the_free_reactants_at_298_K_kJ_mol": {"ωB97M-V": -28.1, "PW6B95-D3(BJ)": -33.3, "PBE0-D3(BJ)": -33.0, "r²SCAN-D4": -34.0, "range": "5.9 kJ/mol, 18% of their mean size", "signs": "agree"}, "entropy_at_298_K_J_mol_K": -124.5, "parting": ["C–H 1.10 Å, order 0.93"], "forming": ["C–H 3.37 Å, order 0.00"], "other_bonds_between_the_two": ["Al–C 2.44 Å, order 0.39"], "charge_on_the_first_reactants_atoms_e": -0.17, "spin_on_them": 0.2}]}], "rates": {"°C": [100, 200, 300, 400], "log10_rate_constant_cm3_per_molecule_and_s": {"ωB97M-V": [-18.8, -17.7, -16.9, -16.3], "PW6B95-D3(BJ)": [-17.3, -16.5, -15.9, -15.4], "PBE0-D3(BJ)": [-16.7, -16.0, -15.4, -15.0], "r²SCAN-D4": [-16.7, -16.0, -15.4, -15.0], "CCSD(T)": [-18.9, -17.8, -17.0, -16.3], "range": [2.2, 1.8, 1.6, 1.3]}, "ωB97M-V_log10_chance_per_collision": [-9.6, -8.5, -7.8, -7.2], "ωB97M-V_limited_at_300_°C_by": "a saddle", "ωB97M-V_tunnelling_factor_at_the_highest_saddle": [9.2, 3.6, 2.3, 1.8]}, "run_times": ["search over shapes, conformers and spins, with the learned potential OrbMol-v2, 4 runs (4 to 10 atoms): 9 to 28 s each on 4 vCPUs (AMD EPYC, Intel Xeon).", "ωB97X-D3(BJ) relaxations and vibrations, and single points in four functionals, in PySCF, 4 runs (4 to 10 atoms): 15 to 287 s each on 4 vCPUs (AMD EPYC).", "search for a reaction's path, with the learned potential OrbMol-v2, 2 runs (14 atoms): 246 to 418 s each on 16 vCPUs (AMD EPYC).", "ωB97X-D3(BJ) saddle search and vibrations, and single points in four functionals, in PySCF (14 atoms): 1,108 s on 8 vCPUs (AMD EPYC).", "ωB97X-D3(BJ) relaxation of a complex, its vibrations, and single points in four functionals, in PySCF (14 atoms): 449 s on 8 vCPUs (AMD EPYC).", "CCSD(T) in a triple-zeta basis, and MP2 in that and a quadruple-zeta one, in PySCF (14 atoms): 2,159 s on 16 vCPUs (AMD EPYC).", "CCSD(T) in a triple-zeta basis, and MP2 in that and a quadruple-zeta one, in PySCF, 2 runs (9 to 10 atoms): 167 to 431 s each on 8 vCPUs (AMD EPYC).", "CCSD(T) in a triple-zeta basis, and MP2 in that and a quadruple-zeta one, in PySCF, 2 runs (4 to 5 atoms): 7 to 11 s each on 4 vCPUs (AMD EPYC)."]}